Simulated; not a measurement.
{"formula": "Pd2InSi", "space_group": "P2_1/c", "property": "orbital make-up of the electronic states", "method": {"name": "r²SCAN, with Löwdin's projections of the states", "program": "our DFT code", "known_error": "In our tests on 61 crystals, our DFT code and VASP agreed within 0.05 eV on a centre and 1 point on a share nine times in ten, but another choice of orbitals often changes a share by 10 to 60% of itself, and typically moves a centre by 0.1 eV, or by 0.3 for an early metal's d and 0.7 for a metal's p."}, "notes": ["Our DFT code projects the states on free atoms' orbitals, made orthogonal by Löwdin's method, and our own script averages over energy, so counts and shares are approximate.", "A shell's centre is the mean energy of the middle 80% of its filled states, over all its element's atoms, and its marks are the means around their 10% and 90% points. Its count includes its share of the bonds, so a formally empty shell has one too.", "Energies are from the Fermi level, and states are counted down to −12 eV, or −17 for In 5s, In 5p and Si 3p. A shell may have gaps between its marks, so its centre is a mean and needn't be a level. Weight in a distant band can pull a mark far out, and the centre too.", "Densities of states are of both spins, and are converged to about 5%, except beside narrow peaks and in dips. Those at the Fermi level are averaged over about 0.1 eV, so beside a steep edge they take in its tail.", "The rest of the states lies in shells that aren't named, such as most elements' outer s, or in no orbital, as between the atoms. Most metals' empty p shells aren't projected on, so their neighbours' counts and shares take in part of that weight.", "These states are calculated without spin–orbit coupling, which would split In 5p."], "structure": {"cell": {"a": 7.246, "b": 6.442, "c": 5.746, "beta": 89.78}, "sites": [["Pd", "4e", 0.0915, 0.1967, 0.4931], ["Pd", "4e", 0.3113, 0.7038, 0.0155], ["In", "4e", 0.391, 0.1052, 0.2053], ["Si", "4e", 0.1135, 0.5491, 0.3184]], "relaxed_in": "r²SCAN", "starting_structure": "a guess, made by putting other elements into another crystal's structure, and relaxing or resizing it with learned potentials"}, "values": {"filled_shells": {"Pd 4d": {"electrons_per_atom": 9.3, "centre_eV": -3.8, "lower_mark_eV": -5.7, "upper_mark_eV": -2.2}, "In 5s": {"electrons_per_atom": 1.2, "centre_eV": -5.63, "lower_mark_eV": -8.1, "upper_mark_eV": -1.5}, "In 5p": {"electrons_per_atom": 1.9, "centre_eV": -3.4, "lower_mark_eV": -7.8, "upper_mark_eV": -0.6}, "Si 3p": {"electrons_per_atom": 2.7, "centre_eV": -4.05, "lower_mark_eV": -7.1, "upper_mark_eV": -0.7}}, "states_at_the_fermi_level_per_eV_per_atom": 0.23, "mean_states_per_eV_per_atom_in_ranges_from_the_fermi_level": {"−1.5 to 0 eV": 0.38, "−0.3 to 0 eV": 0.29, "0 to 0.3 eV": 0.21, "0 to 1.5 eV": 0.26}, "shares_at_the_fermi_level_percent": {"Pd 4d": 32, "Si 3p": 26, "In 5p": 24, "In 5s": 6, "the rest": 12}, "states_at_the_fermi_level_per_eV_per_atom_of_its_element": {"Pd 4d": 0.15, "In 5s": 0.053, "In 5p": 0.22, "Si 3p": 0.24}}, "ground_state": {"method": "r²SCAN", "program": "our DFT code", "energy_above_hull_meV_per_atom": 0, "magnetic_order": "none"}, "notes_on_the_results": {"notes": ["Within 1.5 eV of the Fermi level the density of states, per eV and atom and averaged over about 0.1 eV, is highest (0.42) at −1.10 eV. Within 1.5 eV of the Fermi level it is lowest (0.20) at +0.25 eV."]}, "run_times": {"this_property": ["Our DFT code, r²SCAN single point with density of states (16 atoms, 180 k-points, 1,080-point k-mesh for the density of states): 83 s on 16 vCPUs (AMD EPYC)."]}}